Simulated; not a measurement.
{"formula": "Hf2Ni2Rh4C", "space_group": "I4/mmm", "property": "Bader charges", "method": {"name": "r²SCAN, with Bader's analysis of the density", "program": "our DFT code", "known_error": "In our tests on over 100 crystals, our DFT code's and VASP's mean charges of an element differed by 0.01 e in the median, and by about 0.3 e at most, in perchlorates, where our DFT code's match a calculation with all the electrons."}, "notes": ["A Bader charge is not an oxidation state: in a salt it's usually smaller, and in an alloy it also counts how the atoms share the space.", "Our own script averages the atoms' charges, and gives any maximum of the density on a bond between two like atoms of a non-metal or metalloid to those atoms.", "Electrons between the atoms, as in an electride, count as an atom's unless the density has a maximum there.", "The values leave out spin–orbit coupling."], "values": {"mean_charges_e": {"Hf": 1.79, "Ni": -0.14, "Rh": -0.65, "C": -0.72}, "mean_basin_volumes_Å3": {"Hf": 12.2, "Ni": 11.9, "Rh": 16.3, "C": 7.1}}, "structure": {"cell": {"a": 5.653, "c": 7.534}, "sites": [["Hf", "4d", 0, 0.5, 0.25], ["Ni", "4e", 0, 0, 0.2508], ["Rh", "8h", 0.2538, 0.2538, 0], ["C", "2a", 0, 0, 0]], "relaxed_in": "r²SCAN", "starting_structure": "a guess, made by putting other elements into another crystal's structure, and relaxing or resizing it with learned potentials"}, "ground_state": {"method": "r²SCAN", "program": "our DFT code", "energy_above_hull_meV_per_atom": 0, "magnetic_order": "none"}, "run_times": {"this_property": ["Our DFT code, r²SCAN single point with Bader charges (9 atoms, 9×9×9 k-mesh): 44 s on 4 vCPUs (AMD EPYC)."]}}